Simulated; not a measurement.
{"formula": "AgNb4O9(AsO4)", "space_group": "Cmcm", "property": "Bader charges", "method": {"name": "r²SCAN, with Bader's analysis of the density", "program": "our DFT code", "known_error": "In our tests on over 100 crystals, our DFT code's and VASP's mean charges of an element differed by 0.01 e in the median, and by about 0.3 e at most, in perchlorates, where our DFT code's match a calculation with all the electrons."}, "notes": ["Sites are numbered by element in the order of the structure's list, and are given only where an element's atoms differ by 0.05 e or more.", "A Bader charge is not an oxidation state: in a salt it's usually smaller, and in an alloy it also counts how the atoms share the space.", "Our own script averages the atoms' charges, and gives any maximum of the density on a bond between two like atoms of a non-metal or metalloid to those atoms.", "The remaining notes are on the crystal's structure and ground state.", "r²SCAN puts Cu's and Ag's filled d levels too high, so such a compound's gap is typically 0.8 to 1.5 eV too narrow, and can close."], "structure": {"cell": {"a": 10.446, "b": 10.472, "c": 10.043}, "sites": [["Ag", "4c", 0, 0.047, 0.25], ["Nb", "8e", 0.3204, 0, 0], ["Nb", "8g", 0.1727, 0.7689, 0.25], ["As", "4c", 0, 0.3421, 0.25], ["O", "4c", 0, 0.8345, 0.25], ["O", "8f", 0, 0.4331, 0.1104], ["O", "8g", 0.126, 0.2415, 0.25], ["O", "16h", 0.1521, 0.3452, 0.6111], ["O", "16h", 0.216, 0.0813, 0.6166]], "relaxed_in": "r²SCAN", "starting_structure": "a guess, made by putting other elements into another crystal's structure, and relaxing or resizing it with learned potentials"}, "values": {"mean_charges_e": {"Ag": 0.76, "Nb": 2.89, "As": 2.86, "O": -1.17}, "charges_of_unlike_sites_e": {"Nb1": 2.86, "Nb2": 2.92, "O1": -1.15, "O2": -1.26, "O3": -1.23, "O4": -1.13, "O5": -1.13}, "mean_basin_volumes_Å3": {"Ag": 23.2, "Nb": 9.3, "As": 7.7, "O": 15.2}}, "ground_state": {"method": "r²SCAN", "program": "our DFT code", "energy_above_hull_meV_per_atom": 6, "magnetic_order": "none"}, "notes_on_the_results": {"notes": ["The basins leave out 3% of the cell, where the density is under 0.001 electrons per bohr³.", "The remaining notes are on the crystal's structure and ground state.", "The crystal's relaxation began in space group Cmc2_1 with 38 atoms in the primitive cell, and ended within 0.03 Å of the higher symmetry of space group Cmcm."]}, "run_times": {"this_property": ["Our DFT code, r²SCAN single point with Bader charges (38 atoms, 72 k-points): 28 s on 16 vCPUs (AMD EPYC)."]}}